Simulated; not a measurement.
{"reaction": "RhCl(CO)2 + BH3 → RhH(CO)2 + BH2Cl", "what": "Exchange of ligands in the gas: Cl on Rh changes places with H on the B of BH3.", "about": "One reaction of two uncharged molecules in the gas. The first is a precursor for atomic layer or chemical vapour deposition, a fragment of one or the product of its earlier exchanges, and the other a co-reactant, etchant, by-product or radical that it may meet. Such reactions run where doses overlap, and are only analogues of those on a surface. The reaction was listed by rule, so the same pair may react faster in another way, and its molecules may never have been made. Each is taken as a monomer, though some, such as BH3 and many of Al's, dimerise. Formulas show which atoms are joined, and no multiple bonds.", "method": {"program": "PySCF 2.15.1, in Gaussian basis sets with density fitting. Elements beyond Kr have scalar-relativistic core potentials, and lighter ones no relativity.", "search": "The learned potential OrbMol-v2 searched each molecule's shapes, conformers and spins. It sought the path from random guesses with the bonds half made, and by drawing the free molecules together, and followed each saddle down on both sides. Isomers of one complex are taken to interconvert freely.", "structures": "The lowest few forms of each molecule and the lowest path's saddles were relaxed in ωB97X-D3(BJ), in def2-TZVP with def2-SVP on C and H. So were that path's intermediates, and the reactants' complex and the deepest one where the potential binds them by over 34 kJ/mol, in one whole spin. That functional also gave the harmonic vibrations (by finite differences), the dipoles, the Mayer bond orders and the Hirshfeld charges, whose free atoms are spherical, spin-restricted Hartree–Fock ones.", "energies": "Single points on those structures in def2-TZVPD, with no counterpoise correction. ωB97M-V is the main method, and each molecule has the spin that is lowest in it. Open shells are unrestricted, and so is a singlet saddle, pair's complex or molecule with a partly filled d shell, where ωB97X-D3(BJ) finds that lower. Those states were tested for stability only in that functional, from which the others start. The d⁰ molecules of Cr, Ru and Os were tested too, unless a doubt says otherwise, but are taken as open shells only where all four functionals prefer that by 8 kJ/mol or more, since exact exchange favours it. Other singlet molecules are restricted and untested. r²SCAN has no exact exchange, and usually puts barriers too low. Spin–orbit coupling is left out, but for the levels of free O, OH and halogen atoms, which are from separate first-order PBE0 runs in our DFT code.", "CCSD(T)": "On restricted Hartree–Fock orbitals with a frozen core, in def2-TZVPP, plus MP2's change on going to def2-QZVPP. It isn't extrapolated to a complete basis. Transition metals' outer s and p shells, and the d shells of Ga to Br and In to I, are correlated in these valence bases with no counterpoise correction, which overbinds their saddles and complexes (by up to 26 kJ/mol, or 39%, in a few tests in MP2).", "thermal_terms": "Ideal gases at 1 bar, of rigid rotors with unscaled harmonic vibrations, each in one conformer. The entropy of modes under about 100 cm⁻¹ is damped by Grimme's formula. All the methods share these terms.", "rates": "Transition-state theory from the free reactants over each saddle, with Eckart's tunnelling. That is in series with their meeting, as hard spheres 5 Å across, and with the products' parting, by detailed balance with such a meeting (or for a single product, with its falling apart at kT/h). They're forward rates, in the limit of high pressure, with any complex in a steady state. An error of 10 kJ/mol changes one eightfold at 300 °C. The shared entropies' error can be tenfold too, and isn't in the spread."}, "known_errors": ["Against measurements on small molecules, ωB97M-V missed three of our five marks. Its reaction enthalpies are off by 7 kJ/mol on average (8%) in 27 cases with no transition metal, which passed, and by 20 (24%) in 14 with one, which missed. Its 16 rates of abstraction are off threefold on average, which passed. Its 12 other rates are off twentyfold, and their changes between like cases by 106%, which missed. The worst are its only two of transition metals: Ti(NMe2)4 with NH3 is ten million times too slow, for no known reason, and Fe(CO)4 with H2, which changes spin, 20,000 times too fast. Its 20 activation energies are off by 7 kJ/mol (42%), which missed. In that order CCSD(T), which lacks that Ti case, is off by 6%, 16%, elevenfold, eightfold and 21%. Four more cases have no calculated rate. Nearly all the rates are of silanes and germanes, and none is of Mo, W, Ru, Rh or Ir, nor of an exchange between centres, a silylation, an addition to an oxo or a transfer of O.", "In 47 random cases with a rate, most of them small, a separate search from other random starts gave one over ten times higher in 1 (2%), by 300,000 times, and over ten times lower in 2.", "DFT refines only the potential's lowest saddle for a stage, unless that fails. "], "molecules": {"RhCl(CO)2": {"spin": "singlet", "reacting_bonds": ["Rh–Cl 2.24 Å, order 0.84"], "charges_e": ["Rh +0.27"], "dipole_D": 3.4, "symmetry_number": 1}, "BH3": {"spin": "singlet", "reacting_bonds": ["B–H 1.20 Å, order 0.98"], "charges_e": ["B +0.18"], "dipole_D": 0.0, "symmetry_number": 6}, "RhH(CO)2": {"spin": "singlet", "reacting_bonds": ["Rh–H 1.52 Å, order 0.92"], "charges_e": ["Rh +0.08"], "dipole_D": 1.56, "symmetry_number": 1}, "BH2Cl": {"spin": "singlet", "reacting_bonds": ["B–Cl 1.74 Å, order 1.32"], "charges_e": ["B +0.17"], "dipole_D": 0.64, "symmetry_number": 2}}, "reaction_enthalpy_at_298_K_kJ_mol": {"ωB97M-V": -18.4, "PW6B95-D3(BJ)": -18.0, "PBE0-D3(BJ)": -16.6, "r²SCAN-D4": -7.1, "CCSD(T)": -13.4, "range": "11.3 kJ/mol, 77% of their mean size", "signs": "agree"}, "of_which_zero_point_kJ_mol": -0.4, "reaction_entropy_at_298_K_J_mol_K": 22.5, "ωB97M-V_reaction_free_energy_at_1_bar_kJ_mol": {"100 °C": -26.9, "200 °C": -29.3, "300 °C": -31.7, "400 °C": -34.1}, "paths": [{"whole_spin": "singlet", "tries": 64, "path": "The lowest found. A lower one may exist.", "stages": [{"no_barrier": "On the potential the free reactants can fall together into an intermediate with both the old and the new bonds with no barrier. ωB97X-D3(BJ) single points at 23 places on that approach, from +2 to -193 kJ/mol over those molecules in their lowest spins, show none over 4 kJ/mol, though one between two of them wouldn't show, and that functional and basis tend to bind more than ωB97M-V does."}, {"saddle_between": "an intermediate with both the old and the new bonds and the products' complex, by descents in DFT", "imaginary_mode_cm-1": "169i", "enthalpy_over_the_free_reactants_at_298_K_kJ_mol": {"ωB97M-V": -127.2, "PW6B95-D3(BJ)": -132.3, "PBE0-D3(BJ)": -139.4, "r²SCAN-D4": -136.1, "CCSD(T)": -127.9, "range": "12.2 kJ/mol, 9% of their mean size", "signs": "agree"}, "of_which_zero_point_kJ_mol": 12.4, "entropy_at_298_K_J_mol_K": -162.1, "parting": ["Rh–Cl 2.70 Å, order 0.23", "B–H 1.38 Å, order 0.54"], "forming": ["Rh–H 1.72 Å, order 0.37", "B–Cl 1.86 Å, order 0.99"], "other_bonds_between_the_two": ["Rh–B 2.15 Å, order 0.33", "Rh–H 1.97 Å, order 0.17"], "charge_on_the_first_reactants_atoms_e": 0.16, "structure_Å": "Rh 0.00 0.00 0.00; C -1.44 1.24 -0.05; O -2.30 1.97 -0.06; C 0.42 0.42 -1.75; O 0.72 0.66 -2.82; Cl -0.59 -2.15 1.52; B 1.04 -1.26 1.40; H 0.87 -0.06 1.76; H 1.32 -1.11 0.05; H 1.99 -1.83 1.84"}], "lowest_complexes_found": [{"what": "an intermediate with both the old and the new bonds", "enthalpy_over_the_free_reactants_at_298_K_kJ_mol": {"ωB97M-V": -175.4, "PW6B95-D3(BJ)": -179.0, "PBE0-D3(BJ)": -185.1, "r²SCAN-D4": -178.8, "range": "9.7 kJ/mol, 5% of their mean size", "signs": "agree"}, "entropy_at_298_K_J_mol_K": -153.4, "parting": ["Rh–Cl 2.34 Å, order 0.47", "B–H 1.35 Å, order 0.53"], "forming": ["Rh–H 1.72 Å, order 0.38", "B–Cl 1.91 Å, order 0.82"], "other_bonds_between_the_two": ["Rh–B 2.43 Å, order 0.20"], "charge_on_the_first_reactants_atoms_e": 0.21}, {"what": "the reactants' complex", "enthalpy_over_the_free_reactants_at_298_K_kJ_mol": {"ωB97M-V": -99.9, "PW6B95-D3(BJ)": -92.3, "PBE0-D3(BJ)": -94.8, "r²SCAN-D4": -94.0, "range": "7.6 kJ/mol, 8% of their mean size", "signs": "agree"}, "entropy_at_298_K_J_mol_K": -148.2, "parting": ["Rh–Cl 2.30 Å, order 0.94", "B–H 1.44 Å, order 0.45"], "forming": ["Rh–H 1.65 Å, order 0.54", "B–Cl 4.08 Å, order 0.07"], "other_bonds_between_the_two": ["Rh–B 2.03 Å, order 0.88"], "charge_on_the_first_reactants_atoms_e": 0.15}]}], "rates": {"°C": [100, 200, 300, 400], "log10_rate_constant_cm3_per_molecule_and_s": {"ωB97M-V": [-9.2, -9.2, -9.1, -9.1], "PW6B95-D3(BJ)": [-9.2, -9.2, -9.1, -9.1], "PBE0-D3(BJ)": [-9.2, -9.2, -9.1, -9.1], "r²SCAN-D4": [-9.2, -9.2, -9.1, -9.1], "CCSD(T)": [-9.2, -9.2, -9.1, -9.1], "range": [0.0, 0.0, 0.0, 0.0]}, "ωB97M-V_log10_chance_per_collision": [0.0, 0.0, 0.0, 0.0], "ωB97M-V_limited_at_300_°C_by": "the reactants' meeting, so this is only a ceiling, and the need to line up can make the real rate far lower", "ωB97M-V_tunnelling_factor_at_the_highest_saddle": [1.0, 1.0, 1.0, 1.0]}, "doubts": ["Some of these results are doubtful; see the notes after them."], "notes_on_the_results": {"doubts": ["Its highest saddle lies below the free reactants in electronic energy, where transition-state theory overstates the rate.", "At 100 °C and 1 bar a complex's free energy in ωB97M-V is 91 kJ/mol under both the free reactants' and the products'. So once collisions have cooled it the pair can be held there, and the products may come far more slowly than this rate, which counts only free reactants."]}, "run_times": ["search over shapes, conformers and spins, with the learned potential OrbMol-v2, 4 runs (4 to 6 atoms): 12 to 26 s each on 4 vCPUs (AMD EPYC).", "ωB97X-D3(BJ) relaxations and vibrations, and single points in four functionals, in PySCF, 2 runs (6 atoms): 927 to 1,873 s each on 16 vCPUs (AMD EPYC).", "ωB97X-D3(BJ) relaxations and vibrations, and single points in four functionals, in PySCF, 2 runs (4 atoms): 14 to 18 s each on 4 vCPUs (AMD EPYC).", "search for a reaction's path, with the learned potential OrbMol-v2 (10 atoms): 222 s on 16 vCPUs (AMD EPYC).", "ωB97X-D3(BJ) single points along a path, in PySCF (10 atoms): 280 s on 8 vCPUs (AMD EPYC).", "ωB97X-D3(BJ) saddle search and vibrations, and single points in four functionals, in PySCF (10 atoms): 1,205 s on 8 vCPUs (AMD EPYC).", "ωB97X-D3(BJ) relaxation of a complex, its vibrations, and single points in four functionals, in PySCF, 2 runs (10 atoms): 387 to 422 s each on 8 vCPUs (AMD EPYC).", "CCSD(T) in a triple-zeta basis, and MP2 in that and a quadruple-zeta one, in PySCF (10 atoms): 786 s on 16 vCPUs (AMD EPYC).", "CCSD(T) in a triple-zeta basis, and MP2 in that and a quadruple-zeta one, in PySCF, 2 runs (6 atoms): 528 to 564 s each on 8 vCPUs (AMD EPYC).", "CCSD(T) in a triple-zeta basis, and MP2 in that and a quadruple-zeta one, in PySCF, 2 runs (4 atoms): 5 to 42 s each on 4 vCPUs (AMD EPYC)."]}